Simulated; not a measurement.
{"material": "perovskite BaTiO₃ with 4 Ca for Ba and 4 Zr for Ti in 8 formula units, with its cations in a quasi-random order, stress-free", "wanted": "its energy against competing phases", "series": ["perovskite ATiO₃ with 4 Ca for A and 4 Zr for Ti in 8 formula units, with its cations in a quasi-random order, stress-free: A changes", "perovskite BaTiO₃ with 4 M for Ba and 4 Zr for Ti in 8 formula units, with its cations in a quasi-random order, stress-free: M changes", "perovskite BaTiO₃ with n times 1 Ca for Ba and 1 Zr for Ti, with its cations in a quasi-random order, stress-free: the share changes", "perovskite BaTiO₃ with 4 Ca for Ba and 4 M for Ti in 8 formula units, with its cations in a quasi-random order, stress-free: M changes", "perovskite BaTiO₃ with 4 Ca for Ba in 8 formula units, made neutral, with its cations in a quasi-random order, stress-free: what makes it neutral changes"], "method": "Plane-wave PAW DFT in VASP 6.6.1 (a patched build, r10), at 0 K and without spin, in a neutral periodic cell, Ba₄Ca₄Ti₄Zr₄O₂₄. It has a cutoff of 600 eV, mostly the GW potentials, a correction for Pulay stress, and 8 k-points, moved a quarter of a step off Γ. Its cations' order is the one in that cell whose pair correlations are nearest to a random alloy's. The learned potential PET-MAD searched for distortions from 34 shaken starts, and PBEsol relaxed its lowest 3 minima and went on from the lowest. As the cell repeats, its added Ca and Zr atoms form an endless network of sites under 4 Å apart. Each functional relaxed the atoms and the lattice itself, and went on downhill wherever a vibration at Γ was unstable, alone or with a strain, whose stiffness was taken from the learned potential. So only distortions with this cell's period were tried. Each other phase has its own search and relaxations, in a cell and on a k-mesh of its own. HSE06's energies are for the r²SCAN+rVV10 structures, as PBEsol's on a fine k-mesh plus the hybrid's change from it on a coarse one.", "definitions": "A formula unit is that of the undoped host, BaTiO₃, with its share of any added or missing atoms. Energies have no zero-point or thermal part, and no surfaces. A cell's framework is the bonds of the cations on Ti's sites, up to 1.3 times each one's mean length. The cell counts as its phase while it keeps most of the ideal framework's bonds, gains few others, and keeps roughly its shape, so it may be tilted, distorted, or rebuilt around a dopant. Coordinations are Hoppe's effective ones. Other compounds of these elements, which weren't tried, may lie lower.", "known_errors": ["These energies have no check against measurements for such oxides.", "In four cases, finer k-meshes moved these energies by up to 1.5 meV per formula unit (6% of that difference), and HSE06's by up to 4 meV (1% of that one).", "A doped cell is one arrangement, and not an average over them. So the arrangement, and the cell's shape, can decide the sign of a change, and of a trend with the share.", "The learned potential slightly favours polar forms. Of the first 135 cells that were searched again from another seed, two ended lower, by 1 and 4 meV per formula unit. "], "a_formula_unit_could_split_into": {"perovskite BaTiO₃": 0.5, "perovskite CaZrO₃": 0.5}, "its energy over the compounds into which it could split, in meV per formula unit": {"r²SCAN+rVV10": 190.7, "PBEsol": 176.2, "LDA": 203.1, "HSE06": 162.3, "methods_agree_on_the_sign": "yes"}, "each_phase_in_r²SCAN+rVV10": {"perovskite": {"space_group": "P1", "a_b_c_A": [4.014, 4.083, 3.981], "volume_per_formula_unit_A3": 65.25, "mean_bond_A_and_coordination": {"Ba": [2.812, 10.4], "Ca": [2.526, 7.4], "Ti": [1.934, 4.9], "Zr": [2.083, 5.8]}, "framework's_bonds": {"ideal": 48, "lost": 0, "new": 0}, "largest_shift_from_an_ideal_site_A": 0.62, "HSE06_gap_eV": 4.14}, "perovskite BaTiO₃": {"space_group": "R3m", "a_b_c_A": [4.005, 4.005, 4.007], "volume_per_formula_unit_A3": 64.27, "mean_bond_A_and_coordination": {"Ba": [2.829, 11.9], "Ti": [1.952, 5.1]}, "framework's_bonds": {"ideal": 24, "lost": 0, "new": 0}, "largest_shift_from_an_ideal_site_A": 0.19, "HSE06_gap_eV": 3.87}, "perovskite CaZrO₃": {"space_group": "Pnma", "a_b_c_A": [4.003, 4.003, 3.995], "volume_per_formula_unit_A3": 63.97, "mean_bond_A_and_coordination": {"Ca": [2.438, 6.3], "Zr": [2.098, 6.0]}, "framework's_bonds": {"ideal": 24, "lost": 0, "new": 0}, "largest_shift_from_an_ideal_site_A": 0.65, "HSE06_gap_eV": 5.68}}, "run_times": ["a search with the learned potential PET-MAD, 3 runs (20 to 40 atoms): 64 to 213 s each on 16 vCPUs (AMD EPYC).", "PBEsol relaxation in VASP, 4 runs (40 atoms): 271 to 484 s each on 32 vCPUs (AMD EPYC, Intel Xeon).", "PBEsol forces on displaced atoms in VASP, 13 runs (40 atoms): 1,482 to 2,493 s each on 32 vCPUs (AMD EPYC, Intel Xeon).", "r²SCAN+rVV10 relaxation in VASP, 2 runs (40 atoms): 1,037 to 1,807 s each on 32 vCPUs (AMD EPYC).", "PBEsol permittivity and Born charges by perturbation theory in VASP, 2 runs (40 atoms): 1,683 to 1,742 s each on 32 vCPUs (AMD EPYC, Intel Xeon).", "r²SCAN+rVV10 forces on displaced atoms in VASP, 10 runs (40 atoms): 835 to 1,674 s each on 32 vCPUs (AMD EPYC, Intel Xeon).", "r²SCAN+rVV10 relaxation under constant forces in VASP, 5 runs (40 atoms): 1,197 to 1,886 s each on 32 vCPUs (AMD EPYC).", "r²SCAN+rVV10 levels on a fine mesh in VASP (40 atoms): 705 s on 32 vCPUs (Intel Xeon).", "PBEsol relaxation under constant forces in VASP, 3 runs (40 atoms): 348 to 1,287 s each on 32 vCPUs (AMD EPYC, Intel Xeon).", "PBEsol levels on a fine mesh in VASP, 2 runs (40 atoms): 550 to 643 s each on 32 vCPUs (AMD EPYC, Intel Xeon).", "LDA relaxation in VASP (40 atoms): 899 s on 32 vCPUs (AMD EPYC).", "LDA forces on displaced atoms in VASP, 5 runs (40 atoms): 271 to 1,924 s each on 32 vCPUs (AMD EPYC, Intel Xeon).", "LDA permittivity and Born charges by perturbation theory in VASP (40 atoms): 1,792 s on 32 vCPUs (Intel Xeon).", "LDA relaxation under constant forces in VASP, 2 runs (40 atoms): 736 to 910 s each on 32 vCPUs (AMD EPYC).", "LDA levels on a fine mesh in VASP (40 atoms): 567 s on 32 vCPUs (AMD EPYC).", "HSE06 single point in VASP, 3 runs (20 to 40 atoms): 410 to 1,212 s each on 32 vCPUs (AMD EPYC).", "dielectric-dependent hybrid single point in VASP (40 atoms): 1,042 s on 32 vCPUs (AMD EPYC).", "PBEsol relaxation in VASP, 6 runs (20 atoms): 86 to 265 s each on 16 vCPUs (AMD EPYC, Intel Xeon).", "PBEsol forces on displaced atoms in VASP, 4 runs (20 atoms): 560 to 845 s each on 16 vCPUs (AMD EPYC).", "r²SCAN+rVV10 relaxation in VASP, 2 runs (20 atoms): 628 to 686 s each on 16 vCPUs (AMD EPYC).", "PBEsol permittivity and Born charges by perturbation theory in VASP, 2 runs (20 atoms): 764 to 1,120 s each on 16 vCPUs (AMD EPYC, Intel Xeon).", "r²SCAN+rVV10 forces on displaced atoms in VASP, 4 runs (20 atoms): 710 to 871 s each on 16 vCPUs (AMD EPYC).", "LDA relaxation in VASP, 2 runs (20 atoms): 154 to 174 s each on 16 vCPUs (AMD EPYC, Intel Xeon).", "LDA forces on displaced atoms in VASP, 2 runs (20 atoms): 442 to 547 s each on 16 vCPUs (AMD EPYC).", "PBEsol levels on a fine mesh in VASP, 2 runs (20 atoms): 126 to 291 s each on 16 vCPUs (AMD EPYC)."]}